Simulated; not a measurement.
{"formula": "Na2Po5", "space_group": "C2/m", "property": "Bader charges", "method": {"name": "r²SCAN+rVV10, with Bader's analysis of the density", "program": "our DFT code", "known_error": "In our tests on over 100 crystals, our DFT code's and VASP's mean charges of an element differed by 0.01 e in the median, and by about 0.3 e at most, in perchlorates, where our DFT code's match a calculation with all the electrons."}, "notes": ["Sites are numbered by element in the order of the structure's list, and are given only where an element's atoms differ by 0.05 e or more.", "A Bader charge is not an oxidation state: in a salt it's usually smaller, and in an alloy it also counts how the atoms share the space.", "Our own script averages the atoms' charges, and gives any maximum of the density on a bond between two like atoms of a non-metal or metalloid to those atoms.", "Electrons between the atoms, as in an electride, count as an atom's unless the density has a maximum there.", "The values leave out spin–orbit coupling.", "The remaining notes are on the crystal's structure and ground state.", "Nearly all the compounds of Po from which the hull is built are copies of like elements' compounds, so a missing competing phase is likelier than usual."], "values": {"mean_charges_e": {"Na": 0.86, "Po": -0.34}, "charges_of_unlike_sites_e": {"Po1": 0.09, "Po2": -0.45}, "mean_basin_volumes_Å3": {"Na": 11.4, "Po": 45.5}}, "structure": {"cell": {"a": 10.535, "b": 8.637, "c": 5.916, "beta": 111.63}, "sites": [["Na", "4i", 0.3276, 0, 0.6867], ["Po", "2a", 0, 0, 0], ["Po", "8j", 0.1136, 0.2634, 0.759]], "relaxed_in": "r²SCAN+rVV10", "starting_structure": "a guess, made by putting other elements into another crystal's structure, with its cell estimated from like compounds, by learned potentials and a fit to DFT's volumes"}, "ground_state": {"method": "r²SCAN+rVV10", "program": "our DFT code", "energy_above_hull_meV_per_atom": 91, "magnetic_order": "none"}, "run_times": {"this_property": ["Our DFT code, r²SCAN+rVV10 single point with Bader charges (7 atoms, 336 k-points): 18 s on 16 vCPUs (Intel Xeon)."]}}